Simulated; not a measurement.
{"reaction": "B(CH3)3 + GeH4 → BH(CH3)2 + GeH3CH3", "what": "Exchange of ligands in the gas: CH3 on B changes places with H on the Ge of GeH4.", "about": "One reaction of two uncharged molecules in the gas. The first is a precursor for atomic layer or chemical vapour deposition, a fragment of one or the product of its earlier exchanges, and the other a co-reactant, etchant, by-product or radical that it may meet. Such reactions run where doses overlap, and are only analogues of those on a surface. The reaction was listed by rule, so the same pair may react faster in another way, and its molecules may never have been made. Each is taken as a monomer, though some, such as BH3 and many of Al's, dimerise. Formulas show which atoms are joined, and no multiple bonds.", "method": {"program": "PySCF 2.15.1, in Gaussian basis sets with density fitting. Elements beyond Kr have scalar-relativistic core potentials, and lighter ones no relativity.", "search": "The learned potential OrbMol-v2 searched each molecule's shapes, conformers and spins. It sought the path from random guesses with the bonds half made, and by drawing the free molecules together, and followed each saddle down on both sides. Isomers of one complex are taken to interconvert freely.", "structures": "The lowest few forms of each molecule and the lowest path's saddles were relaxed in ωB97X-D3(BJ), in def2-TZVP with def2-SVP on C and H. So were that path's intermediates, and the reactants' complex and the deepest one where the potential binds them by over 34 kJ/mol, in one whole spin. That functional also gave the harmonic vibrations (by finite differences), the dipoles, the Mayer bond orders and the Hirshfeld charges, whose free atoms are spherical, spin-restricted Hartree–Fock ones.", "energies": "Single points on those structures in def2-TZVPD, with no counterpoise correction. ωB97M-V is the main method, and each molecule has the spin that is lowest in it. Open shells are unrestricted, and so is a singlet saddle, pair's complex or molecule with a partly filled d shell, where ωB97X-D3(BJ) finds that lower. Those states were tested for stability only in that functional, from which the others start. The d⁰ molecules of Cr, Ru and Os were tested too, unless a doubt says otherwise, but are taken as open shells only where all four functionals prefer that by 8 kJ/mol or more, since exact exchange favours it. Other singlet molecules are restricted and untested. r²SCAN has no exact exchange, and usually puts barriers too low. Spin–orbit coupling is left out, but for the levels of free O, OH and halogen atoms, which are from separate first-order PBE0 runs in our DFT code.", "CCSD(T)": "On restricted Hartree–Fock orbitals with a frozen core, in def2-TZVPP, plus MP2's change on going to def2-QZVPP. It isn't extrapolated to a complete basis. Transition metals' outer s and p shells, and the d shells of Ga to Br and In to I, are correlated in these valence bases with no counterpoise correction, which overbinds their saddles and complexes (by up to 26 kJ/mol, or 39%, in a few tests in MP2).", "thermal_terms": "Ideal gases at 1 bar, of rigid rotors with unscaled harmonic vibrations, each in one conformer. The entropy of modes under about 100 cm⁻¹ is damped by Grimme's formula. All the methods share these terms.", "rates": "Transition-state theory from the free reactants over each saddle, with Eckart's tunnelling. That is in series with their meeting, as hard spheres 5 Å across, and with the products' parting, by detailed balance with such a meeting (or for a single product, with its falling apart at kT/h). They're forward rates, in the limit of high pressure, with any complex in a steady state. An error of 10 kJ/mol changes one eightfold at 300 °C. The shared entropies' error can be tenfold too, and isn't in the spread."}, "known_errors": ["Against measurements on small molecules, ωB97M-V missed three of our five marks. Its reaction enthalpies are off by 7 kJ/mol on average (8%) in 27 cases with no transition metal, which passed, and by 20 (24%) in 14 with one, which missed. Its 16 rates of abstraction are off threefold on average, which passed. Its 12 other rates are off twentyfold, and their changes between like cases by 106%, which missed. The worst are its only two of transition metals: Ti(NMe2)4 with NH3 is ten million times too slow, for no known reason, and Fe(CO)4 with H2, which changes spin, 20,000 times too fast. Its 20 activation energies are off by 7 kJ/mol (42%), which missed. In that order CCSD(T), which lacks that Ti case, is off by 6%, 16%, elevenfold, eightfold and 21%. Four more cases have no calculated rate. Nearly all the rates are of silanes and germanes, and none is of Mo, W, Ru, Rh or Ir, nor of an exchange between centres, a silylation, an addition to an oxo or a transfer of O.", "In 47 random cases with a rate, most of them small, a separate search from other random starts gave one over ten times higher in 1 (2%), by 300,000 times, and over ten times lower in 2.", "DFT refines only the potential's lowest saddle for a stage, unless that fails. "], "molecules": {"B(CH3)3": {"spin": "singlet", "reacting_bonds": ["B–C 1.58 Å, order 1.19"], "charges_e": ["B +0.20"], "dipole_D": 0.02, "symmetry_number": 6}, "GeH4": {"spin": "singlet", "reacting_bonds": ["Ge–H 1.53 Å, order 0.96"], "charges_e": ["Ge +0.24"], "dipole_D": 0.0, "symmetry_number": 12}, "BH(CH3)2": {"spin": "singlet", "reacting_bonds": ["B–H 1.21 Å, order 0.98"], "charges_e": ["B +0.19"], "dipole_D": 0.48, "symmetry_number": 2}, "GeH3CH3": {"spin": "singlet", "reacting_bonds": ["Ge–C 1.95 Å, order 1.06"], "charges_e": ["Ge +0.28"], "dipole_D": 0.73, "symmetry_number": 3}}, "reaction_enthalpy_at_298_K_kJ_mol": {"ωB97M-V": 25.5, "PW6B95-D3(BJ)": 23.8, "PBE0-D3(BJ)": 25.8, "r²SCAN-D4": 27.1, "CCSD(T)": 21.6, "range": "5.5 kJ/mol, 22% of their mean size", "signs": "agree"}, "of_which_zero_point_kJ_mol": 3.9, "reaction_entropy_at_298_K_J_mol_K": 21.9, "ωB97M-V_reaction_free_energy_at_1_bar_kJ_mol": {"100 °C": 16.8, "200 °C": 13.9, "300 °C": 10.9, "400 °C": 7.8}, "paths": [{"whole_spin": "singlet", "tries": 128, "path": "The lowest found. A lower one may exist.", "stages": [{"saddle_between": "the reactants' complex and the products' complex, by descents on the potential, whose saddle is like this one", "imaginary_mode_cm-1": "302i", "enthalpy_over_the_free_reactants_at_298_K_kJ_mol": {"ωB97M-V": 139.7, "PW6B95-D3(BJ)": 132.3, "PBE0-D3(BJ)": 125.2, "r²SCAN-D4": 132.6, "CCSD(T)": 136.4, "range": "14.5 kJ/mol, 11% of their mean size", "signs": "agree"}, "of_which_zero_point_kJ_mol": 18.4, "entropy_at_298_K_J_mol_K": -167.7, "parting": ["B–C 1.84 Å, order 0.66", "Ge–H 1.89 Å, order 0.27"], "forming": ["B–H 1.24 Å, order 0.65", "Ge–C 2.19 Å, order 0.52"], "other_bonds_between_the_two": ["B–Ge 2.34 Å, order 0.34"], "charge_on_the_first_reactants_atoms_e": -0.14, "structure_Å": "C 0.00 0.00 0.00; H 0.28 -1.02 0.30; H -1.10 0.05 0.03; H 0.38 0.68 0.79; B 0.58 0.33 -1.46; C -0.01 2.04 -1.81; H -0.03 2.83 -1.04; H -0.99 1.56 -1.75; H 0.03 2.49 -2.81; C 0.09 -0.52 -2.73; H 0.52 -0.18 -3.68; H -1.01 -0.50 -2.84; H 0.38 -1.58 -2.61; Ge 2.18 2.01 -1.73; H 2.06 3.53 -2.03; H 2.86 1.91 -0.36; H 1.81 0.19 -1.39; H 2.94 1.42 -2.92"}]}], "rates": {"°C": [100, 200, 300, 400], "log10_rate_constant_cm3_per_molecule_and_s": {"ωB97M-V": [-34.6, -30.2, -27.3, -25.3], "PW6B95-D3(BJ)": [-33.6, -29.4, -26.6, -24.7], "PBE0-D3(BJ)": [-32.6, -28.6, -26.0, -24.1], "r²SCAN-D4": [-33.6, -29.4, -26.7, -24.7], "CCSD(T)": [-34.2, -29.9, -27.0, -25.0], "range": [2.0, 1.6, 1.3, 1.2]}, "ωB97M-V_log10_chance_per_collision": [-25.2, -20.9, -18.0, -16.0], "ωB97M-V_limited_at_300_°C_by": "a saddle", "ωB97M-V_tunnelling_factor_at_the_highest_saddle": [1.1, 1.0, 1.0, 1.0]}, "run_times": ["search over shapes, conformers and spins, with the learned potential OrbMol-v2, 4 runs (5 to 13 atoms): 10 to 24 s each on 4 vCPUs (AMD EPYC, Intel Xeon).", "ωB97X-D3(BJ) relaxations and vibrations, and single points in four functionals, in PySCF, 4 runs (5 to 13 atoms): 24 to 238 s each on 4 vCPUs (AMD EPYC, Intel Xeon).", "search for a reaction's path, with the learned potential OrbMol-v2, 2 runs (18 atoms): 446 to 544 s each on 16 vCPUs (AMD EPYC).", "ωB97X-D3(BJ) saddle search and vibrations, and single points in four functionals, in PySCF (18 atoms): 537 s on 8 vCPUs (AMD EPYC).", "CCSD(T) in a triple-zeta basis, and MP2 in that and a quadruple-zeta one, in PySCF (18 atoms): 959 s on 16 vCPUs (AMD EPYC).", "CCSD(T) in a triple-zeta basis, and MP2 in that and a quadruple-zeta one, in PySCF (13 atoms): 343 s on 8 vCPUs (AMD EPYC).", "CCSD(T) in a triple-zeta basis, and MP2 in that and a quadruple-zeta one, in PySCF, 3 runs (5 to 10 atoms): 44 to 131 s each on 4 vCPUs (AMD EPYC, Intel Xeon)."]}